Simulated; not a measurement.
{"subject": "Segregation of F to the (11-22)[1-100] symmetric tilt boundary of Ru (hcp)", "series": ["Guests at the (11-22)[1-100] symmetric tilt boundary of Ru (hcp), in which the guest changes", "F at the grain boundaries of Ru (hcp), in which the boundary changes", "F at the (11-22)[1-100] symmetric tilt boundary of hcp metals, in which the host changes"], "method": "Plane-wave PAW r²SCAN, at a cutoff of 570 eV, with no spin–orbit coupling, zero-point energy or entropy. The periodic cell has 176 sites and one guest for every 0.95 nm² of the boundary, 10.1 Å from its images. Its size is fixed, and its second boundary, whose atoms are held, is 12.7 Å away. The learned potential PET-MAD proposed forms at the boundary from 46 starts. r²SCAN relaxed 7 of those forms, mostly the likeliest to be lowest. The perfect crystal, in a cell of 96 sites, was searched likewise. The starts had the guest both on sites and in holes, and an atom that it replaces goes to the perfect crystal. A guest beside a vacancy wasn't tried, and a large one may lie lower there. Relaxations ran to 0.015 eV/Å, looser than the program's default, on 4 k-points with a Gaussian smearing of 0.25 eV. Each energy is a single point on 25 k-points, at a smearing of 0.15 eV, with a search for lower electronic states, extrapolated to no smearing. In those the program solves a few k-points and interpolates to the rest, which isn't its default, and the search's trials take a coarser mesh. The other cells' meshes are about as dense. The other methods are such single points on r²SCAN's lowest structures, scaled to their own volume of Ru: PBEsol (510 eV, lengths × 0.9954) and RPBE (510 eV, lengths × 1.0116). Neighbours are an element's atoms up to 1.25 times as far as its nearest. A segregation energy is a form's energy less that of the guest's lowest form in the perfect crystal, so a negative one means that the boundary binds it. Whether the guest would dissolve or precipitate isn't tested.", "known_errors": "In our tests on 14 cases in metals, twice the area moved the lowest segregation energy by 0.04 eV on average (6% of the mean size, and at most 0.20 eV), and the change in the work of separation by 0.05 eV on average (5% of the mean size, and at most 0.39 eV). Harder searches on other potentials found a form over 0.05 eV lower, in the bulk or at the boundary, in none of 40 random cases, and on the faces in 1 of 40.", "lab_check": "This sort missed its lab check, of segregation energies in metals. Differences between guests' enthalpies in one metal were off by 0.43 eV, or 139% of their measured size. The median of three of our higher-energy boundaries stood for a polycrystal. Ours is the lowest site's energy at 0 K, while a measurement is made hot, and averages over many sites.", "clean_boundary": {"method": "r²SCAN", "crystal": "hcp", "disorientation_deg": 64.8, "energy_J_m2": 0.768, "excess_volume_A": 0.13, "work_of_separation_J_m2": 6.07, "roomiest_hole_radius_A": 2.03, "roomiest_hole_radius_in_the_bulk_A": 1.89, "repeat_in_coincidence_cells": 1, "found_by": "A search of 2,347 trials on interatomic potentials, ranked by the learned PET-MAD, varied the grains' slide, the boundary's number of atoms and its repeat, at the crystal's composition. r²SCAN relaxed the lowest candidates, and this is the lowest of those that ended soundly, or the simplest that ties with it."}, "in_the_perfect_crystal": [{"form": "in place of Ru", "r²SCAN": {"site_without_the_guest": {"neighbours": "12 Ru at a mean 2.67 Å", "Voronoi_volume_A3": 13.5}, "guest_off_that_site_A": 0.73, "guest_to_neighbours_A": {"Ru": [2.14, 2.15, 2.15]}, "guest_Voronoi_volume_A3": 13.5, "largest_move_of_the_host_A": 0.06, "guest_Bader_charge_e": -0.68}}, {"form": "interstitial", "r²SCAN": {"nearest_site_of_the_clean_cell_A": 1.68, "guest_to_neighbours_A": {"Ru": [1.99, 1.99, 1.99, 2.32, 2.32, 2.32]}, "guest_Voronoi_volume_A3": 9.9, "largest_move_of_the_host_A": 0.3, "guest_Bader_charge_e": -0.73, "above_the_lowest_eV": 1.62}}], "at_the_boundary": [{"form": "in place of Ru, 0.8 Å from the plane", "such_places_per_nm2": 16.92, "r²SCAN": {"site_without_the_guest": {"neighbours": "11 Ru at a mean 2.66 Å", "Voronoi_volume_A3": 13.8}, "guest_off_that_site_A": 0.72, "guest_to_neighbours_A": {"Ru": [2.1, 2.16, 2.54, 2.59, 2.59]}, "guest_Voronoi_volume_A3": 14.1, "largest_move_of_the_host_A": 0.08, "guest_Bader_charge_e": -0.7, "segregation_energy_eV": -0.98}}, {"form": "in place of Ru, on the plane (the roomiest site)", "such_places_per_nm2": 8.46, "r²SCAN": {"site_without_the_guest": {"neighbours": "12 Ru at a mean 2.71 Å", "Voronoi_volume_A3": 14.2}, "guest_off_that_site_A": 0.83, "guest_to_neighbours_A": {"Ru": [2.25, 2.25, 2.26, 2.54, 2.54, 2.8]}, "guest_Voronoi_volume_A3": 14.1, "largest_move_of_the_host_A": 0.07, "guest_Bader_charge_e": -0.7, "segregation_energy_eV": -0.38}}, {"form": "in place of Ru, 4.1 Å from the plane (the tightest site)", "such_places_per_nm2": 16.92, "r²SCAN": {"site_without_the_guest": {"neighbours": "12 Ru at a mean 2.67 Å", "Voronoi_volume_A3": 13.4}, "guest_off_that_site_A": 0.66, "guest_to_neighbours_A": {"Ru": [2.23, 2.24, 2.38, 2.38, 2.74]}, "guest_Voronoi_volume_A3": 13.4, "largest_move_of_the_host_A": 0.08, "guest_Bader_charge_e": -0.7, "segregation_energy_eV": -0.23}}, {"form": "in place of Ru, 1.5 Å from the plane", "such_places_per_nm2": 16.92, "r²SCAN": {"site_without_the_guest": {"neighbours": "12 Ru at a mean 2.68 Å", "Voronoi_volume_A3": 13.6}, "guest_off_that_site_A": 0.92, "guest_to_neighbours_A": {"Ru": [2.15, 2.17, 2.31, 2.34]}, "guest_Voronoi_volume_A3": 13.9, "largest_move_of_the_host_A": 0.12, "guest_Bader_charge_e": -0.71, "segregation_energy_eV": -0.21}}, {"form": "interstitial, 0.7 Å from the plane", "such_places_per_nm2": 16.92, "r²SCAN": {"nearest_site_of_the_clean_cell_A": 1.77, "guest_to_neighbours_A": {"Ru": [2.05, 2.06, 2.08, 2.22, 2.24]}, "guest_Voronoi_volume_A3": 10.6, "largest_move_of_the_host_A": 0.29, "guest_Bader_charge_e": -0.73, "segregation_energy_eV": 0.1}}, {"form": "interstitial, on the plane", "such_places_per_nm2": 8.46, "r²SCAN": {"nearest_site_of_the_clean_cell_A": 1.81, "guest_to_neighbours_A": {"Ru": [2.06, 2.06, 2.08, 2.34, 2.37, 2.37]}, "guest_Voronoi_volume_A3": 10.0, "largest_move_of_the_host_A": 0.27, "guest_Bader_charge_e": -0.72, "segregation_energy_eV": 0.13}}], "lowest_form": {"segregation_energy_eV": {"r²SCAN": -0.98, "PBEsol": -0.99, "RPBE": -0.93}, "agreement": "The methods agree on the sign. In r²SCAN, PBEsol and RPBE the boundary binds the guest. They span 0.06 eV, or 6% of the largest."}, "cohesion": {"method": "The cell is parted at the weakest cut that was found for the clean boundary (others may be as weak) by 13 Å of vacuum, with a dipole correction, and relaxed. The change in the work of separation is the guest's energy on the faces less that in its lowest form at the boundary (Rice and Wang's measure), so a positive one strengthens it and a negative one embrittles it. This is ideal brittle parting, with no plasticity, and it matters only as far as the guest gathers there. r²SCAN relaxed 3 of the potential's forms on the faces.", "lab_check": "This sort passed its lab check, of the sign of a guest's effect on cohesion in metals. Most of those measurements are loose, and the size of the change is unchecked.", "doubts": ["Some of these results are doubtful; see the notes after them."], "with_the_guest_in_its_lowest_form_on_or_just_under_either_face": {"form": "added, 1.7 Å beyond the outermost plane of a face", "r²SCAN": {"guest_to_neighbours_A": {"Ru": [2.09, 2.09]}, "largest_move_of_the_host_A": 0.07, "guest_Bader_charge_e": -0.66, "change_in_work_function_eV": 0.28, "segregation_energy_eV": -5.6}, "change_in_work_of_separation_eV_per_guest": {"r²SCAN": -4.62, "PBEsol": -4.86, "RPBE": -4.61}, "at_this_coverage": {"r²SCAN": {"J_m2": -0.78, "percent_of_the_clean_work": -12.9}}, "agreement": "The methods agree on the sign. In r²SCAN, PBEsol and RPBE it lowers the work of separation of the boundary. They span 0.25 eV, or 5% of the largest."}, "with_the_guest_left_where_that_cut_finds_it": {"form": "1.0 Å beyond the outermost plane of a face, with one Ru site left empty 2.0 Å away", "r²SCAN": {"site_without_the_guest": {"neighbours": "7 Ru at a mean 2.61 Å"}, "guest_off_that_site_A": 2.02, "guest_to_neighbours_A": {"Ru": [2.01, 2.22]}, "largest_move_of_the_host_A": 0.08, "guest_Bader_charge_e": -0.67, "change_in_work_function_eV": 0.1, "segregation_energy_eV": -4.84}, "change_in_work_of_separation_eV_per_guest": {"r²SCAN": -3.86, "PBEsol": -4.01, "RPBE": -3.89}, "at_this_coverage": {"r²SCAN": {"J_m2": -0.65, "percent_of_the_clean_work": -10.8}}, "agreement": "The methods agree on the sign. In r²SCAN, PBEsol and RPBE it lowers the work of this parting, which isn't the easiest. They span 0.15 eV, or 4% of the largest."}, "notes_on_the_results": {"doubts": ["In r²SCAN, on the faces, the cell without the guest is magnetic, which may be an artefact."]}}, "structure": {"about": "The lowest form at the boundary, relaxed in r²SCAN, in Å, from the guest outwards. The boundary is normal to z.", "cell": [[9.367, 5.048, 0.0], [0.0, 10.095, 0.0], [0.0, 0.0, 25.381]], "atoms": "F 0.00 0.00 0.00; Ru 0.60 -0.03 2.01; Ru -1.85 0.73 0.82; Ru -1.83 -0.76 -1.59; Ru -0.21 -2.54 -0.45; Ru -0.27 2.53 -0.50; Ru 2.12 -1.83 0.79; Ru -0.23 1.08 -2.71; Ru 2.93 0.70 0.80; Ru 0.55 -1.45 -2.74; Ru 2.06 1.81 -1.55; Ru -0.24 2.50 2.02; Ru -0.24 -2.55 2.02; Ru -2.61 -1.81 0.77; Ru 2.89 -0.72 -1.55; Ru -2.59 1.79 -1.55; Ru -1.80 -0.74 3.11; Ru 2.08 3.22 0.77; Ru 2.09 1.80 3.10; Ru 2.08 -3.25 -1.53; Ru -4.14 -0.01 -0.47; Ru -2.62 3.24 0.79; Ru 2.89 -0.73 3.11; Ru 2.09 0.35 -3.82; Ru -0.23 1.06 4.26; Ru -2.60 1.79 3.11; Ru -2.60 -3.27 -1.54; Ru 0.55 3.60 -2.72; Ru 0.55 -1.45 4.27; Ru -4.12 -0.01 2.03; Ru -2.59 0.36 -3.86; Ru -1.79 -4.33 0.79; Ru -1.81 -2.17 -3.84; Ru -0.25 -3.97 -2.72; Ru 2.08 -3.27 3.11; Ru -0.25 -0.38 -5.00; Ru 0.54 5.04 -0.47; Ru 4.43 2.51 -0.46; Ru -1.80 2.87 -3.84; Ru 4.42 -2.55 -0.47; Ru -4.11 -1.45 -2.71; Ru -2.60 -3.26 3.11; Ru 2.88 -2.17 -3.84; Ru 4.44 1.08 -2.71; Ru 2.89 4.31 -1.55; Ru 0.55 5.03 2.03; Ru 0.53 2.14 -4.99; Ru 4.44 2.51 2.03; Ru 4.42 -2.54 2.04; Ru 2.87 2.87 -3.83; Ru 0.55 3.59 4.29; Ru 0.53 -2.90 -4.98; Ru 2.10 0.35 5.41; Ru -0.24 -3.98 4.29; Ru -2.58 0.35 5.41; Ru 2.90 4.31 3.11; Ru -1.80 -2.17 5.40; Ru -4.13 -1.45 4.29; Ru -1.78 -5.78 -1.53; Ru 4.44 1.07 4.29; Ru -1.80 2.87 5.40; Ru 2.90 5.75 0.79; Ru 2.88 -2.17 5.41; Ru -1.80 1.43 -6.12; Ru -4.13 -5.06 -0.46; Ru 2.10 -1.09 -6.12; Ru -0.24 -0.39 6.56; Ru -2.59 -4.71 -3.84; Ru 4.44 -0.38 -5.00; Ru -2.59 -1.10 -6.13; Ru 2.88 2.87 5.41; Ru -1.79 -5.78 3.11; Ru -4.15 2.14 -5.00; Ru -0.25 4.66 -5.00; Ru -4.13 -5.06 2.04; Ru 2.88 1.43 -6.12; Ru 0.54 2.14 6.56; Ru 2.10 5.40 -3.84; Ru -4.15 -2.91 -5.00; Ru 0.54 -2.91 6.57; Ru 0.54 0.69 -7.28; Ru -1.80 -3.62 -6.13; Ru -0.24 -1.83 -7.28; Ru 2.10 3.94 -6.11; Ru -2.58 -4.69 5.41; Ru 2.10 5.40 5.40; Ru 4.44 -0.39 6.57; Ru -0.24 3.22 -7.28; Ru -1.80 1.42 7.69; Ru 4.43 6.12 -2.72; Ru 2.10 -1.10 7.69; Ru -4.14 2.14 6.57; Ru -0.24 4.66 6.57; Ru 4.44 4.66 -4.99; Ru -4.17 -6.50 -2.71; Ru -2.58 -1.10 7.69; Ru -4.14 -2.91 6.57; Ru 2.89 1.42 7.69; Ru -4.15 0.69 -7.28; Ru 0.54 -4.36 -7.28; Ru -1.80 -0.03 -8.40; Ru -1.80 -3.62 7.69; Ru 4.44 6.12 4.29; Ru 4.44 -1.83 -7.28; Ru -4.13 -6.50 4.29; Ru 2.88 -0.03 -8.40; Ru 0.54 0.69 8.85; Ru 2.10 3.95 7.69; Ru 2.09 2.49 -8.40; Ru 2.09 -2.56 -8.40; Ru -0.24 -1.84 8.85; Ru -2.59 -6.14 -6.12; Ru 4.44 3.21 -7.28; Ru -2.59 2.49 -8.40; Ru -2.59 -2.55 -8.40; Ru 4.44 4.66 6.56; Ru 2.88 6.47 -6.13; Ru -0.24 3.21 8.85; Ru -4.15 -4.36 -7.28; Ru 0.55 -0.75 -9.58; Ru -0.26 1.77 -9.58; Ru -4.14 0.69 8.85; Ru 0.54 -4.36 8.85; Ru -1.80 -5.08 -8.40; Ru 4.44 -1.84 8.85; Ru -1.80 -0.03 9.97; Ru -0.26 -3.28 -9.58; Ru -2.58 -6.15 7.69; Ru 2.88 5.02 -8.40; Ru 2.89 -0.03 9.97; Ru 4.44 3.21 8.85; Ru 2.89 6.47 7.69; Ru -4.13 -0.75 -9.58; Ru 2.10 2.49 9.97; Ru 2.10 -2.55 9.97; Ru 0.56 4.29 -9.58; Ru -2.59 2.49 9.97; Ru -2.59 -2.55 9.97; Ru 4.42 1.77 -9.58; Ru -4.14 -4.36 8.85; Ru -1.79 -1.46 -10.66; Ru 2.09 1.06 -10.66; Ru -2.60 1.06 -10.66; Ru 2.89 -1.46 -10.66; Ru 0.56 -0.75 11.15; Ru -0.26 1.77 11.15; Ru -1.80 -5.08 9.97; Ru -1.79 3.58 -10.66; Ru 2.89 5.02 9.97; Ru 2.89 3.58 -10.66; Ru -0.26 -3.28 11.15; Ru -2.60 -3.99 -10.66; Ru -4.13 -0.75 11.15; Ru -0.26 0.33 -11.91; Ru -4.13 -5.80 -9.58; Ru 0.56 4.29 11.15; Ru 0.56 -2.20 -11.91; Ru 4.42 1.77 11.15; Ru 0.56 2.85 -11.91; Ru -1.79 -1.46 12.23; Ru 2.09 1.06 12.23; Ru 2.09 6.11 -10.66; Ru -2.60 1.06 12.23; Ru 4.42 6.82 -9.58; Ru 2.89 -1.46 12.23; Ru 4.42 0.33 -11.91; Ru -4.13 -2.20 -11.91; Ru -0.26 -4.72 -11.91; Ru -1.79 3.58 12.23; Ru 2.89 3.58 12.23; Ru -2.60 -3.99 12.23; Ru -4.13 -5.80 11.15; Ru 4.42 5.37 -11.91; Ru 4.42 6.82 11.15; Ru 2.09 6.11 12.23; Ru -4.13 -7.24 -11.91"}, "run_times": ["relaxations with the learned potential PET-MAD, which propose the guest's sites, 4 runs (96 to 176 atoms): 73 to 556 s each on 16 vCPUs (AMD EPYC).", "r²SCAN relaxation, 6 runs (96 to 97 atoms): 98 to 581 s each on 8 vCPUs (AMD EPYC).", "r²SCAN single point, with a search for lower electronic states, in the DFT code, 3 runs (96 to 97 atoms): 32 to 35 s each on one H200.", "PBEsol stresses of the perfect crystal, for its lattice, in the DFT code (2 atoms): 13 s on 16 vCPUs (AMD EPYC).", "PBEsol single point, with a search for lower electronic states, in the DFT code, 2 runs (96 atoms): 569 to 677 s each on 8 vCPUs (AMD EPYC).", "RPBE stresses of the perfect crystal, for its lattice, in the DFT code (2 atoms): 13 s on 16 vCPUs (AMD EPYC).", "RPBE single point, with a search for lower electronic states, in the DFT code, 2 runs (96 atoms): 547 to 587 s each on 8 vCPUs (AMD EPYC).", "r²SCAN relaxation, 9 runs (176 to 177 atoms): 285 to 823 s each on 16 vCPUs (AMD EPYC, Intel Xeon).", "r²SCAN single point, with a search for lower electronic states, in the DFT code, 7 runs (176 to 177 atoms): 1,095 to 3,122 s each on 32 vCPUs (AMD EPYC, Intel Xeon).", "PBEsol single point, with a search for lower electronic states, in the DFT code, 5 runs (176 to 177 atoms): 33 to 50 s each on one H100.", "RPBE single point, with a search for lower electronic states, in the DFT code, 5 runs (176 to 177 atoms): 34 to 66 s each on one H100.", "r²SCAN relaxation, 5 runs (176 to 177 atoms): 168 to 326 s each on one H100.", "r²SCAN single point, with a search for lower electronic states, in the DFT code, 3 runs (176 to 177 atoms): 148 to 532 s each on one H100."]}